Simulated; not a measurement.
{"reaction": "MoO2Br2 + SiH3OH → MoO(OSiH3)(OH)Br2", "site": "SiH3OH stands for a lone silanol, in its smallest model. The surface is silica.", "what": "Addition across Mo=O. It breaks H–O, and makes Mo–O and H–O.", "about": "In area-selective deposition, unwanted growth often starts at a few sites or flaws of the surface that should stay bare. This is one first reaction at such a site, of a precursor, a fragment of one, an inhibitor, a co-reactant or a by-product. The second reactant is a small molecule that stands for one site of a surface, and its other groups only cap the bonds that would go on into the solid. It's free in the gas, so it lacks the solid's stiffness, crowding and neighbouring sites, and a cap that bends round and binds can set a value or a trend. Each molecule is taken as a monomer, though some dimerise, as many of Al's do. The entropies and rates are those of two free molecules, so they don't give a chance of sticking to a surface. The reaction was listed by rule, so the same pair may react faster in another way, and its molecules may never have been made. A complex may be held by a cap, and needn't be the lowest. Formulas show which atoms were joined at the start, and no multiple bonds.", "method": {"program": "PySCF 2.15.1, in Gaussian basis sets with density fitting. Elements beyond Kr have scalar-relativistic core potentials, and lighter ones no relativity.", "search": "The learned potential OrbMol-v2 searched each molecule's shapes, conformers and spins. It sought the path from random guesses with the bonds half made, and by drawing the free molecules together, and followed each saddle down on both sides. Isomers of one complex are taken to interconvert freely.", "structures": "The lowest few forms of each molecule and the lowest path's saddles were relaxed in ωB97X-D3(BJ), in def2-TZVP with def2-SVP on C and H. So were that path's intermediates, and the reactants' complex and the deepest one where the potential binds them by over 34 kJ/mol, in one whole spin. That functional also gave the harmonic vibrations (by finite differences), the dipoles, the Mayer bond orders and the Hirshfeld charges, whose free atoms are spherical, spin-restricted Hartree–Fock ones.", "energies": "Single points on those structures in def2-TZVPD, with no counterpoise correction. ωB97M-V is the main method, and each molecule has the spin that is lowest in it. Open shells are unrestricted, and so is a singlet saddle, pair's complex or molecule with a partly filled d shell, where ωB97X-D3(BJ) finds that lower. Those states were tested for stability only in that functional, from which the others start. The d⁰ molecules of Cr, Ru and Os were tested too, unless a doubt says otherwise, but are taken as open shells only where all four functionals prefer that by 8 kJ/mol or more, since exact exchange favours it. Other singlet molecules are restricted and untested. r²SCAN has no exact exchange, and usually puts barriers too low. Spin–orbit coupling is left out, but for the levels of free O, OH and halogen atoms, which are from separate first-order PBE0 runs in our DFT code.", "CCSD(T)": "On restricted Hartree–Fock orbitals with a frozen core, in def2-TZVPP, plus MP2's change on going to def2-QZVPP. It isn't extrapolated to a complete basis. Transition metals' outer s and p shells, and the d shells of Ga to Br and In to I, are correlated in these valence bases with no counterpoise correction, which overbinds their saddles and complexes (by up to 26 kJ/mol, or 39%, in a few tests in MP2).", "thermal_terms": "Ideal gases at 1 bar, of rigid rotors with unscaled harmonic vibrations, each in one conformer. The entropy of modes under about 100 cm⁻¹ is damped by Grimme's formula. All the methods share these terms.", "rates": "Transition-state theory from the free reactants over each saddle, with Eckart's tunnelling. That is in series with their meeting, as hard spheres 5 Å across, and with the products' parting, by detailed balance with such a meeting (or for a single product, with its falling apart at kT/h). They're forward rates, in the limit of high pressure, with any complex in a steady state. An error of 10 kJ/mol changes one eightfold at 300 °C. The shared entropies' error can be tenfold too, and isn't in the spread."}, "known_errors": ["Against measurements on small molecules, ωB97M-V missed three of our five marks. Its reaction enthalpies are off by 7 kJ/mol on average (8%) in 27 cases with no transition metal, which passed, and by 20 (24%) in 14 with one, which missed. Its 16 rates of abstraction are off threefold on average, which passed. Its 12 other rates are off twentyfold, and their changes between like cases by 106%, which missed. The worst are its only two of transition metals: Ti(NMe2)4 with NH3 is ten million times too slow, for no known reason, and Fe(CO)4 with H2, which changes spin, 20,000 times too fast. Its 20 activation energies are off by 7 kJ/mol (42%), which missed. In that order CCSD(T), which lacks that Ti case, is off by 6%, 16%, elevenfold, eightfold and 21%. Four more cases have no calculated rate. Nearly all the rates are of silanes and germanes, and none is of Mo, W, Ru, Rh or Ir, nor of an exchange between centres, a silylation, an addition to an oxo or a transfer of O.", "In 47 random cases with a rate, most of them small, a separate search from other random starts gave one over ten times higher in 1 (2%), by 300,000 times, and over ten times lower in 2.", "DFT refines only the potential's lowest saddle for a stage, unless that fails. ", "No site's model was checked against a measurement on a surface. So a small difference between two sites may be chance."], "molecules": {"MoO2Br2": {"spin": "singlet", "charges_e": ["Mo +0.83"], "dipole_D": 1.25, "symmetry_number": 2}, "SiH3OH": {"spin": "singlet", "reacting_bonds": ["H–O 0.96 Å, order 0.94"], "dipole_D": 1.35, "symmetry_number": 1}, "MoO(OSiH3)(OH)Br2": {"spin": "singlet", "reacting_bonds": ["Mo–O 1.84 Å, order 1.03", "H–O 0.97 Å, order 0.93"], "charges_e": ["Mo +0.89"], "dipole_D": 1.97, "symmetry_number": 1}}, "the_parted_bond_in_the_product": "H–O 4.13 Å, order 0.00", "reaction_enthalpy_at_298_K_kJ_mol": {"ωB97M-V": -17.0, "PW6B95-D3(BJ)": -18.5, "PBE0-D3(BJ)": -20.4, "r²SCAN-D4": -26.1, "CCSD(T)": -3.4, "range": "22.7 kJ/mol, 133% of their mean size", "signs": "agree"}, "of_which_zero_point_kJ_mol": 5.2, "reaction_entropy_at_298_K_J_mol_K": -161.3, "ωB97M-V_reaction_free_energy_at_1_bar_kJ_mol": {"100 °C": 43.8, "200 °C": 60.7, "300 °C": 77.4, "400 °C": 94.0}, "paths": [{"whole_spin": "singlet", "tries": 192, "path": "The lowest found. A lower one may exist.", "stages": [{"saddle_between": "the reactants' complex and the product, by descents in DFT", "imaginary_mode_cm-1": "1414i", "enthalpy_over_the_free_reactants_at_298_K_kJ_mol": {"ωB97M-V": 66.4, "PW6B95-D3(BJ)": 60.2, "PBE0-D3(BJ)": 55.1, "r²SCAN-D4": 47.6, "CCSD(T)": 69.0, "range": "21.4 kJ/mol, 36% of their mean size", "signs": "agree"}, "of_which_zero_point_kJ_mol": -4.2, "entropy_at_298_K_J_mol_K": -174.0, "parting": ["H–O 1.24 Å, order 0.38"], "forming": ["Mo–O 2.09 Å, order 0.56", "H–O 1.18 Å, order 0.51"], "charge_on_the_first_reactants_atoms_e": 0.05, "structure_Å": "Mo 0.00 0.00 0.00; Br -1.62 1.58 -0.74; Br -0.64 -1.73 -1.62; O 1.30 1.06 0.57; O -0.59 -0.68 1.37; O 1.87 -0.64 -0.69; H 2.07 0.41 -0.05; Si 2.61 -1.82 -1.60; H 4.07 -1.60 -1.39; H 2.23 -3.16 -1.11; H 2.29 -1.67 -3.03"}], "lowest_complexes_found": [{"what": "the reactants' complex", "enthalpy_over_the_free_reactants_at_298_K_kJ_mol": {"ωB97M-V": -35.0, "PW6B95-D3(BJ)": -31.0, "PBE0-D3(BJ)": -29.2, "r²SCAN-D4": -27.2, "range": "7.8 kJ/mol, 25% of their mean size", "signs": "agree"}, "entropy_at_298_K_J_mol_K": -156.0, "parting": ["H–O 0.97 Å, order 0.92"], "forming": ["Mo–O 2.37 Å, order 0.20", "H–O 3.34 Å, order 0.00"], "charge_on_the_first_reactants_atoms_e": -0.09}]}], "rates": {"°C": [100, 200, 300, 400], "log10_rate_constant_cm3_per_molecule_and_s": {"ωB97M-V": [-24.2, -22.4, -21.1, -20.2], "PW6B95-D3(BJ)": [-23.3, -21.7, -20.6, -19.7], "PBE0-D3(BJ)": [-22.6, -21.2, -20.1, -19.3], "r²SCAN-D4": [-21.6, -20.3, -19.4, -18.8], "CCSD(T)": [-24.6, -22.7, -21.4, -20.4], "range": [3.0, 2.4, 2.0, 1.6]}, "ωB97M-V_log10_chance_per_collision": [-14.7, -13.0, -11.8, -10.9], "ωB97M-V_limited_at_300_°C_by": "a saddle", "ωB97M-V_tunnelling_factor_at_the_highest_saddle": [4.6, 2.4, 1.8, 1.5]}, "run_times": ["search over shapes, conformers and spins, with the learned potential OrbMol-v2, 3 runs (5 to 11 atoms): 14 to 43 s each on 4 vCPUs (AMD EPYC).", "ωB97X-D3(BJ) relaxations and vibrations, and single points in four functionals, in PySCF, 2 runs (5 to 11 atoms): 280 to 2,758 s each on 8 vCPUs (AMD EPYC).", "ωB97X-D3(BJ) relaxations and vibrations, and single points in four functionals, in PySCF (6 atoms): 55 s on 4 vCPUs (AMD EPYC).", "search for a reaction's path, with the learned potential OrbMol-v2, 2 runs (11 atoms): 195 to 363 s each on 16 vCPUs (AMD EPYC).", "ωB97X-D3(BJ) saddle search and vibrations, and single points in four functionals, in PySCF (11 atoms): 2,888 s on 8 vCPUs (Intel Xeon).", "ωB97X-D3(BJ) relaxation of a complex, its vibrations, and single points in four functionals, in PySCF (11 atoms): 1,146 s on 8 vCPUs (AMD EPYC).", "CCSD(T) in a triple-zeta basis, and MP2 in that and a quadruple-zeta one, in PySCF, 2 runs (11 atoms): 2,456 to 3,012 s each on 32 vCPUs (AMD EPYC).", "CCSD(T) in a triple-zeta basis, and MP2 in that and a quadruple-zeta one, in PySCF (5 atoms): 796 s on 8 vCPUs (AMD EPYC).", "CCSD(T) in a triple-zeta basis, and MP2 in that and a quadruple-zeta one, in PySCF (6 atoms): 28 s on 4 vCPUs (AMD EPYC)."]}